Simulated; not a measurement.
{"formula": "Ca5Ge2Te2", "space_group": "Cmce", "property": "Bader charges", "method": {"name": "r²SCAN+rVV10, with Bader's analysis of the density", "program": "our DFT code", "known_error": "In our tests on over 100 crystals, our DFT code's and VASP's mean charges of an element differed by 0.01 e in the median, and by about 0.3 e at most, in perchlorates, where our DFT code's match a calculation with all the electrons."}, "notes": ["A Bader charge is not an oxidation state: in a salt it's usually smaller, and in an alloy it also counts how the atoms share the space.", "Our own script averages the atoms' charges, and gives any maximum of the density on a bond between two like atoms of a non-metal or metalloid to those atoms.", "The values leave out spin–orbit coupling.", "The remaining notes are on the crystal's structure and ground state.", "The gap in r²SCAN+rVV10 is typically 20 to 30% too narrow, by our tests."], "structure": {"cell": {"a": 15.797, "b": 7.944, "c": 7.959}, "sites": [["Ca", "4a", 0, 0, 0], ["Ca", "16g", 0.1287, 0.1691, 0.3319], ["Ge", "8f", 0, 0.1194, 0.6189], ["Te", "8d", 0.2056, 0, 0]], "relaxed_in": "r²SCAN+rVV10", "starting_structure": "a guess, made by putting other elements into another crystal's structure, and relaxing or resizing it with learned potentials"}, "values": {"mean_charges_e": {"Ca": 1.38, "Ge": -1.91, "Te": -1.54}, "mean_basin_volumes_Å3": {"Ca": 15.1, "Ge": 39.3, "Te": 47.9}}, "ground_state": {"method": "r²SCAN+rVV10", "program": "our DFT code", "energy_above_hull_meV_per_atom": 0, "magnetic_order": "none"}, "run_times": {"this_property": ["Our DFT code, r²SCAN+rVV10 single point with Bader charges (18 atoms, 90 k-points): 22 s on 16 vCPUs (Intel Xeon)."]}}